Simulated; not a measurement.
{"material": "P-4m2 InGaSb₂(100) [zincblende (110)] on R3m InSe(0001)", "family": "junctions of semiconductors and insulators", "design": {"substrate": "InSe R3m", "film": "InGaSb2", "fit": 1}, "method": "One abrupt interface between two stoichiometric slabs in vacuum, at 0 K, with the film strained to the substrate. Indices are on the axes of each space group's standard setting. Each crystal was relaxed beforehand in r²SCAN+rVV10 in VASP. The learned potential PET-MAD ranked its faces and endings, and with D3 chose the arrangement, and but for magnetic metals and some other magnets set the film's thinning and inner displacements and each slab's far face, which DFT holds as they are. r²SCAN+rVV10 in our DFT code (PAW, 480 eV, dipole correction) relaxed up to 6 Å on each side of the interface, and the same atoms of each slab alone, for up to three pairs of endings. The values are those of the pair with the highest work of separation less the cost of its two cuts, which is the potential's less what the bare slabs gain in DFT. Band edges are those of the unstrained bulk crystals in HSE06, plus any spin–orbit shift from r²SCAN in VASP, lined up by the atoms' potentials in each slab's middle, and followed to the interface along any field there.", "check_against_measurements": {"summary": "The valence offsets were compared with published measurements on 103 pairs, whatever face was measured, and the conduction offsets on 40, many of them derived from measured gaps. They were 0.91 and 0.93 eV off (root mean square). Half of the valence offsets were within 0.38 eV, but 19 missed by over 1 eV, and the worst by 3.9 eV. Sorted afterwards, those with a face that is said to be made neutral by a partly filled plane, or with a warning of a field, did no better than predicting no change, and those with a gap of over 6 eV were about 1.2 eV off. The work and the dipole are unchecked. About a fifth of the library was added after this comparison: most of its magnets, ordered alloys and semimetals, every crystal of over 24 atoms, and those with Pr, Nd or a noble gas.", "properties": {"valence offset": {"bar": "missed, with a mean error in a change of 0.92 eV, against a bar of 0.35 and 1.76 for predicting no change", "least_change_taken_as_resolved": "0.95 eV"}, "conduction offset": {"bar": "missed, with a mean error in a change of 0.70 eV, against a bar of 0.35 and 1.42 for predicting no change", "least_change_taken_as_resolved": "0.95 eV"}}}, "known_limit": "Our DFT code often warns that a k-mesh, which is shifted off Γ, lacks the crystal's symmetry. For 107 bulk crystals with that warning, the HSE06 gaps were within 0.1 eV of VASP's. Its effect on the slabs is untested.", "warnings": ["Under this face, InGaSb₂'s ordered cell has planes with unlike shares of In and Ga, where a random alloy's are alike. So its bare levels and the values belong to this ordering and ending, and needn't be the alloy's.", "InGaSb₂ is a small ordered cell, which stands for a crystal whose mixed atoms are usually disordered. Its gap and band edges may differ from a random one's by a few tenths of an eV.", "Nothing tests how far the two crystals would react in time, or whether this interface could be grown. Other faces, endings or oxygen contents can give very different values."], "caution": "Some of these results are doubtful; see the notes after them.", "substrate": {"formula": "InSe", "space_group": "R3m", "lattice_lengths_A": [4.022, 4.022, 25.297], "face": "(0001)", "cells_in_the_ending": 1, "outer_planes_before_relaxing": "Se, In at 1.3 Å", "on_the_relaxed_bare_face": "each element's outermost atom lies at a depth of 0.0 Å for Se and 1.3 Å for In", "hse06_gap_eV": 1.12, "r2scan_rvv10_gap_without_spin_orbit_coupling_eV": 0.8, "spin_orbit_coupling_included": true, "bare_ionisation_energy_eV": 5.68, "bare_electron_affinity_eV": 4.55}, "film": {"formula": "InGaSb2", "space_group": "P-4m2", "lattice_lengths_A": [4.445, 4.445, 6.388], "face": "(100)", "cells_in_the_ending": 1, "outer_planes_before_relaxing": "InSb, GaSb at 2.2 Å", "on_the_relaxed_bare_face": "each element's outermost atom lies at a depth of 0.0 Å for Sb, 0.8 Å for In and 2.4 Å for Ga", "note": "The lattice lengths are the unstrained crystal's, and the bare levels the strained film's.", "hse06_gap_eV": 0.11, "r2scan_rvv10_gap_without_spin_orbit_coupling_eV": 0.06, "spin_orbit_coupling_included": true, "bare_ionisation_energy_eV": 4.42, "bare_electron_affinity_eV": 4.3}, "fit": "5 cells of InGaSb₂(100) on 10 of InSe(0001), with [021] along [41-50], in 140.1 Å² and 220 atoms; the film is strained by +3.2% and −4.4% in the plane and −0.1% along its normal", "values": {"valence_offset_eV": 1.2, "conduction_offset_eV": 0.19, "work_of_separation_J_per_m2": 0.19, "shortest_distance_across_A": 3.53, "interface_dipole_eV": -0.06, "alignment": "a broken gap (type III), with the lower conduction edge in InSe and the higher valence edge in InGaSb₂"}, "standard_errors": {"valence_offset_eV": 0.2, "conduction_offset_eV": 0.2, "interface_dipole_eV": 0.2}, "definitions": {"valence_offset_eV": "The film's valence edge less the substrate's.", "conduction_offset_eV": "The film's conduction edge less the substrate's.", "work_of_separation_J_per_m2": "The energy to part the interface into two relaxed slabs, with the film still strained.", "shortest_distance_across_A": "The shortest distance between an atom of the substrate and one of the film.", "interface_dipole_eV": "How far joining raises the film's levels against the substrate's, from where a common vacuum level puts them.", "standard_errors": "Rough allowances for tied endings, a field in a slab, charge in r²SCAN's bands or a semimetal's gap on the k-mesh. They aren't statistical, and leave out the method's own error."}, "search": ["the learned potential PET-MAD, with D3's dispersion, relaxed 32 placings of 2 pairs of endings, and has a work of separation of 0.19 J/m² for this one", "InSe ends, before relaxing and in one cell of its face, in Se, In at 1.3 Å", "InGaSb₂ ends, before relaxing and in one cell of its face, in InSb, GaSb at 2.2 Å", "InGaSb₂'s indices are on its ordered cell's axes, and its (100) is the (110) face of its parent zincblende"], "other_endings": ["in the same DFT with InGaSb₂ ending in GaSb, InSb at 2.2 Å, which ranks 0.02 J/m² behind: valence offset +1.05 eV, conduction offset +0.04 eV, dipole −0.08 eV and work of separation 0.17 J/m², with a bare ionisation energy of 4.55 eV for InGaSb₂ and Sb–Se nearest across (its joined cell's furthest atom, of Ga, moved 0.75 Å)"], "bonding": "shortest distance across 3.53 Å (Sb–Se, the film's atom first); contacts within 1.17 times their covalent radii and 0.7 Å of both atoms' shortest: none", "structure": {"cell_A": [[-2.011, 10.449, 0.0], [-12.066, -6.966, 0.0], [0.0, 0.0, 60.48]], "symbols": "Se In In Se Se In In Se Se In In Se Se In In Se Se In In Se Se In In Se Se In In Se Se In In Se Se In In Se Se In In Se Se In In Se Se In In Se Se In In Se Se In In Se Se In In Se Se In In Se Se In In Se Se In In Se Se In In Se Se In In Se Se In In Se Se In In Se Se In In Se Se In In Se Se In In Se Se In In Se Se In In Se Se In In Se Se In In Se Se In In Se Ga Sb In Sb Ga Sb In Sb Ga Sb In Sb Ga Sb In Sb Ga Sb In Sb Ga Sb In Sb Ga Sb In Sb Ga Sb In Sb Ga Sb In Sb Ga Sb In Sb Ga Sb In Sb Ga Sb In Sb Ga Sb In Sb Ga Sb In Sb Ga Sb In Sb Ga Sb In Sb Ga Sb In Sb Ga Sb In Sb Ga Sb In Sb Ga Sb In Sb Ga Sb In Sb Ga Sb In Sb Ga Sb In Sb Ga Sb In Sb Ga Sb In Sb", "substrate_atoms": 120, "positions_from_the_learned_potential_A": [[-8.04, 0.01, 7.26], [-10.05, -1.15, 8.53], [-10.06, -1.16, 11.33], [-6.03, -3.48, 12.6], [-10.06, -1.16, 15.7], [-8.04, -2.32, 16.97], [-8.04, -2.32, 19.76], [-10.06, -1.16, 21.03], [-8.04, -2.32, 24.14], [-10.05, -3.48, 25.4], [-12.09, -0.02, 28.2], [-8.05, -2.33, 29.52], [-10.05, 3.49, 7.26], [-12.06, 2.33, 8.53], [-12.07, 2.32, 11.33], [-8.04, 0.0, 12.6], [-12.07, 2.32, 15.7], [-10.06, 1.16, 16.97], [-10.06, 1.16, 19.76], [-12.07, 2.32, 21.03], [-10.06, 1.16, 24.14], [-12.07, -0.0, 25.4], [-2.03, 10.41, 28.2], [-10.06, 1.12, 29.47], [-4.02, 0.01, 7.26], [-6.03, -1.15, 8.53], [-6.03, -1.16, 11.33], [-4.02, 6.97, 12.6], [-6.03, -1.16, 15.7], [-4.02, -2.32, 16.97], [-4.02, -2.32, 19.76], [-6.03, -1.16, 21.03], [-4.02, -2.32, 24.14], [-6.04, -3.48, 25.4], [-8.04, -0.03, 28.19], [-4.06, -2.3, 29.44], [-6.03, 3.49, 7.26], [-8.04, 2.33, 8.53], [-8.04, 2.32, 11.33], [-4.02, 0.0, 12.6], [-8.04, 2.32, 15.7], [-6.03, 1.16, 16.97], [-6.03, 1.16, 19.76], [-8.04, 2.32, 21.03], [-6.03, 1.16, 24.14], [-8.05, -0.0, 25.4], [-10.02, 3.44, 28.18], [-6.05, 1.21, 29.43], [-6.03, -3.48, 7.26], [-8.04, -4.64, 8.53], [-8.04, -4.64, 11.33], [-6.03, 3.48, 12.6], [-8.04, -4.64, 15.7], [-8.04, 4.64, 16.97], [-8.04, 4.64, 19.76], [-8.04, -4.64, 21.03], [-8.04, 4.64, 24.14], [-10.05, 3.48, 25.39], [-10.03, -3.49, 28.19], [-8.05, 4.66, 29.49], [-2.01, 3.49, 7.26], [-4.02, 2.33, 8.53], [-4.02, 2.32, 11.33], [-0.0, 0.0, 12.6], [-4.02, 2.32, 15.7], [-2.01, 1.16, 16.97], [-2.01, 1.16, 19.76], [-4.02, 2.32, 21.03], [-2.01, 1.16, 24.14], [-4.02, 0.0, 25.4], [-6.05, 3.53, 28.17], [-2.0, 1.15, 29.54], [-4.02, 6.97, 7.26], [-6.03, 5.81, 8.53], [-6.03, 5.81, 11.33], [-2.01, 3.48, 12.6], [-6.03, 5.81, 15.7], [-4.02, 4.64, 16.97], [-4.02, 4.64, 19.76], [-6.03, 5.81, 21.03], [-4.02, 4.64, 24.14], [-6.03, 3.49, 25.39], [-6.07, -3.48, 28.18], [-4.04, 4.64, 29.51], [-10.05, -3.48, 7.26], [-12.06, -4.64, 8.53], [-12.07, -4.64, 11.33], [-10.06, 3.48, 12.6], [-12.07, -4.64, 15.7], [-10.06, -5.81, 16.97], [-10.06, -5.81, 19.76], [-12.07, -4.64, 21.03], [-10.06, -5.81, 24.14], [-0.01, -0.0, 25.4], [-2.01, 3.47, 28.23], [-12.05, 4.6, 29.41], [-12.06, 0.01, 7.26], [-2.01, 5.81, 8.53], [-2.01, 5.81, 11.33], [-10.06, -3.48, 12.6], [-2.01, 5.81, 15.7], [-12.07, -2.32, 16.97], [-12.07, -2.32, 19.76], [-2.01, 5.81, 21.03], [-12.07, -2.32, 24.14], [-2.01, 3.48, 25.42], [-4.02, 6.97, 28.23], [-12.04, -2.35, 29.47], [-12.06, -6.96, 7.26], [-2.01, -1.15, 8.53], [-2.01, -1.16, 11.33], [-12.07, 0.0, 12.6], [-2.01, -1.16, 15.7], [-2.01, 8.13, 16.97], [-2.01, 8.13, 19.76], [-2.01, -1.16, 21.03], [-2.01, 8.13, 24.14], [-4.02, 6.97, 25.42], [-4.02, 0.04, 28.2], [-2.01, 8.12, 29.53], [-9.36, -3.71, 52.33], [-10.15, -1.38, 53.22], [-9.11, -0.29, 50.8], [-10.71, -5.18, 50.63], [-9.67, -4.04, 48.47], [-10.24, -1.47, 48.47], [-9.06, -0.23, 46.25], [-10.68, -5.14, 46.25], [-9.67, -4.04, 44.03], [-10.24, -1.47, 44.03], [-9.06, -0.23, 41.81], [-10.68, -5.14, 41.81], [-9.67, -4.04, 39.59], [-10.24, -1.47, 39.59], [-9.04, -0.24, 37.37], [-10.67, -5.14, 37.39], [-9.72, -4.09, 35.11], [-10.25, -1.5, 35.16], [-8.74, 0.09, 33.46], [-10.52, -4.93, 32.73], [-3.73, 8.83, 52.33], [-2.51, 0.71, 53.22], [-1.47, 1.8, 50.8], [-5.08, 7.36, 50.63], [-4.04, 8.5, 48.47], [-2.6, 0.62, 48.47], [-1.42, 1.86, 46.25], [-5.05, 7.4, 46.25], [-4.04, 8.5, 44.03], [-2.6, 0.62, 44.03], [-1.42, 1.86, 41.81], [-5.05, 7.4, 41.81], [-4.04, 8.5, 39.59], [-2.6, 0.62, 39.59], [-1.41, 1.86, 37.36], [-5.02, 7.4, 37.37], [-4.05, 8.44, 35.09], [-2.59, 0.58, 35.14], [-1.13, 2.19, 33.39], [-4.88, 7.55, 32.73], [-8.16, 3.95, 52.33], [-8.95, 6.28, 53.22], [-5.89, -3.08, 50.8], [-9.5, 2.48, 50.63], [-8.46, 3.62, 48.47], [-9.03, 6.19, 48.47], [-5.84, -3.01, 46.25], [-9.47, 2.52, 46.25], [-8.46, 3.62, 44.03], [-9.03, 6.19, 44.03], [-5.84, -3.01, 41.81], [-9.47, 2.52, 41.81], [-8.46, 3.62, 39.59], [-9.03, 6.19, 39.59], [-5.82, -3.03, 37.37], [-9.44, 2.52, 37.37], [-8.5, 3.55, 35.07], [-9.06, 6.13, 35.18], [-5.51, -2.74, 33.5], [-9.31, 2.67, 32.69], [-12.58, -0.93, 52.33], [-13.37, 1.41, 53.22], [-12.33, 2.5, 50.8], [-1.86, 4.57, 50.63], [-12.88, -1.25, 48.47], [-13.46, 1.31, 48.47], [-12.28, 2.56, 46.25], [-1.83, 4.61, 46.25], [-12.88, -1.25, 44.03], [-13.46, 1.31, 44.03], [-12.28, 2.56, 41.81], [-1.83, 4.61, 41.81], [-12.88, -1.25, 39.59], [-13.46, 1.31, 39.59], [-12.26, 2.54, 37.37], [-1.81, 4.62, 37.36], [-12.92, -1.3, 35.06], [-13.45, 1.29, 35.14], [-11.96, 2.91, 33.43], [-1.69, 4.8, 32.69], [-4.94, 1.16, 52.33], [-5.73, 3.5, 53.22], [-4.68, 4.59, 50.8], [-6.29, -0.31, 50.63], [-5.24, 0.84, 48.47], [-5.81, 3.4, 48.47], [-4.63, 4.65, 46.25], [-6.25, -0.26, 46.25], [-5.24, 0.84, 44.03], [-5.81, 3.4, 44.03], [-4.63, 4.65, 41.81], [-6.25, -0.26, 41.81], [-5.24, 0.84, 39.59], [-5.81, 3.4, 39.59], [-4.62, 4.63, 37.36], [-6.23, -0.27, 37.37], [-5.26, 0.76, 35.07], [-5.84, 3.34, 35.15], [-4.33, 4.96, 33.46], [-6.09, -0.17, 32.73]], "relaxed_positions_A": [[-8.04, 0.01, 7.26], [-10.05, -1.15, 8.53], [-10.06, -1.16, 11.33], [-6.03, -3.48, 12.6], [-10.06, -1.16, 15.7], [-8.04, -2.32, 16.97], [-8.04, -2.32, 19.76], [-10.06, -1.16, 21.03], [-8.04, -2.32, 24.14], [-10.05, -3.48, 25.4], [-12.08, -0.02, 28.19], [-8.05, -2.33, 29.49], [-10.05, 3.49, 7.26], [-12.06, 2.33, 8.53], [-12.07, 2.32, 11.33], [-8.04, 0.0, 12.6], [-12.07, 2.32, 15.7], [-10.06, 1.16, 16.97], [-10.06, 1.16, 19.76], [-12.07, 2.32, 21.03], [-10.06, 1.16, 24.14], [-12.07, -0.0, 25.4], [-2.03, 10.42, 28.19], [-10.06, 1.13, 29.45], [-4.02, 0.01, 7.26], [-6.03, -1.15, 8.53], [-6.03, -1.16, 11.33], [-4.02, 6.97, 12.6], [-6.03, -1.16, 15.7], [-4.02, -2.32, 16.97], [-4.02, -2.32, 19.76], [-6.03, -1.16, 21.03], [-4.02, -2.32, 24.14], [-6.04, -3.48, 25.39], [-8.04, -0.02, 28.18], [-4.06, -2.3, 29.42], [-6.03, 3.49, 7.26], [-8.04, 2.33, 8.53], [-8.04, 2.32, 11.33], [-4.02, 0.0, 12.6], [-8.04, 2.32, 15.7], [-6.03, 1.16, 16.97], [-6.03, 1.16, 19.76], [-8.04, 2.32, 21.03], [-6.03, 1.16, 24.14], [-8.04, -0.0, 25.4], [-10.02, 3.45, 28.18], [-6.05, 1.21, 29.42], [-6.03, -3.48, 7.26], [-8.04, -4.64, 8.53], [-8.04, -4.64, 11.33], [-6.03, 3.48, 12.6], [-8.04, -4.64, 15.7], [-8.04, 4.64, 16.97], [-8.04, 4.64, 19.76], [-8.04, -4.64, 21.03], [-8.04, 4.64, 24.14], [-10.05, 3.48, 25.4], [-10.03, -3.49, 28.18], [-8.04, 4.67, 29.47], [-2.01, 3.49, 7.26], [-4.02, 2.33, 8.53], [-4.02, 2.32, 11.33], [0.0, 0.0, 12.6], [-4.02, 2.32, 15.7], [-2.01, 1.16, 16.97], [-2.01, 1.16, 19.76], [-4.02, 2.32, 21.03], [-2.01, 1.16, 24.14], [-4.02, 0.0, 25.4], [-6.05, 3.53, 28.16], [-2.01, 1.16, 29.51], [-4.02, 6.97, 7.26], [-6.03, 5.81, 8.53], [-6.03, 5.81, 11.33], [-2.01, 3.48, 12.6], [-6.03, 5.81, 15.7], [-4.02, 4.64, 16.97], [-4.02, 4.64, 19.76], [-6.03, 5.81, 21.03], [-4.02, 4.64, 24.14], [-6.03, 3.49, 25.39], [-6.06, -3.48, 28.17], [-4.04, 4.64, 29.49], [-10.05, -3.48, 7.26], [-12.06, -4.64, 8.53], [-12.07, -4.64, 11.33], [-10.06, 3.48, 12.6], [-12.07, -4.64, 15.7], [-10.06, -5.81, 16.97], [-10.06, -5.81, 19.76], [-12.07, -4.64, 21.03], [-10.06, -5.81, 24.14], [-0.01, -0.0, 25.4], [-2.01, 3.48, 28.22], [-12.05, 4.6, 29.4], [-12.06, 0.01, 7.26], [-2.01, 5.81, 8.53], [-2.01, 5.81, 11.33], [-10.06, -3.48, 12.6], [-2.01, 5.81, 15.7], [-12.07, -2.32, 16.97], [-12.07, -2.32, 19.76], [-2.01, 5.81, 21.03], [-12.07, -2.32, 24.14], [-2.01, 3.48, 25.42], [-4.03, 6.97, 28.22], [-12.04, -2.34, 29.46], [-12.06, -6.96, 7.26], [-2.01, -1.15, 8.53], [-2.01, -1.16, 11.33], [-12.07, 0.0, 12.6], [-2.01, -1.16, 15.7], [-2.01, 8.13, 16.97], [-2.01, 8.13, 19.76], [-2.01, -1.16, 21.03], [-2.01, 8.13, 24.14], [-4.02, 6.97, 25.42], [-4.03, 0.04, 28.19], [-2.0, 8.12, 29.5], [-9.35, -3.72, 52.33], [-10.14, -1.39, 53.22], [-9.09, -0.3, 50.8], [-10.69, -5.19, 50.63], [-9.65, -4.05, 48.47], [-10.22, -1.48, 48.47], [-9.04, -0.24, 46.25], [-10.66, -5.15, 46.25], [-9.65, -4.05, 44.03], [-10.22, -1.48, 44.03], [-9.04, -0.24, 41.81], [-10.66, -5.15, 41.81], [-9.65, -4.05, 39.59], [-10.22, -1.48, 39.59], [-9.04, -0.24, 37.37], [-10.67, -5.15, 37.39], [-9.7, -4.09, 35.15], [-10.25, -1.51, 35.15], [-8.75, 0.08, 33.44], [-10.52, -4.92, 32.77], [-3.72, 8.82, 52.33], [-2.49, 0.7, 53.22], [-1.45, 1.79, 50.8], [-5.06, 7.35, 50.63], [-4.02, 8.49, 48.47], [-2.58, 0.61, 48.47], [-1.4, 1.85, 46.25], [-5.03, 7.39, 46.25], [-4.02, 8.49, 44.03], [-2.58, 0.61, 44.03], [-1.4, 1.85, 41.81], [-5.03, 7.39, 41.81], [-4.02, 8.49, 39.59], [-2.58, 0.61, 39.59], [-1.41, 1.86, 37.36], [-5.02, 7.39, 37.38], [-4.04, 8.44, 35.12], [-2.6, 0.58, 35.13], [-1.13, 2.19, 33.41], [-4.87, 7.56, 32.76], [-8.14, 3.94, 52.33], [-8.93, 6.27, 53.22], [-5.87, -3.09, 50.8], [-9.49, 2.47, 50.63], [-8.44, 3.61, 48.47], [-9.02, 6.18, 48.47], [-5.82, -3.02, 46.25], [-9.45, 2.51, 46.25], [-8.44, 3.61, 44.03], [-9.02, 6.18, 44.03], [-5.82, -3.02, 41.81], [-9.45, 2.51, 41.81], [-8.44, 3.61, 39.59], [-9.02, 6.18, 39.59], [-5.82, -3.03, 37.37], [-9.45, 2.52, 37.38], [-8.49, 3.56, 35.11], [-9.06, 6.13, 35.17], [-5.52, -2.74, 33.48], [-9.31, 2.69, 32.72], [-12.56, -0.94, 52.33], [-13.35, 1.4, 53.22], [-12.31, 2.49, 50.8], [-1.85, 4.56, 50.63], [-12.87, -1.26, 48.47], [-13.44, 1.3, 48.47], [-12.26, 2.55, 46.25], [-1.81, 4.6, 46.25], [-12.87, -1.26, 44.03], [-13.44, 1.3, 44.03], [-12.26, 2.55, 41.81], [-1.81, 4.6, 41.81], [-12.87, -1.26, 39.59], [-13.44, 1.3, 39.59], [-12.25, 2.54, 37.37], [-1.81, 4.61, 37.36], [-12.91, -1.31, 35.09], [-13.45, 1.28, 35.13], [-11.97, 2.91, 33.43], [-1.69, 4.8, 32.72], [-4.92, 1.15, 52.33], [-5.71, 3.49, 53.22], [-4.67, 4.58, 50.8], [-6.27, -0.32, 50.63], [-5.23, 0.83, 48.47], [-5.8, 3.39, 48.47], [-4.62, 4.64, 46.25], [-6.24, -0.27, 46.25], [-5.23, 0.83, 44.03], [-5.8, 3.39, 44.03], [-4.62, 4.64, 41.81], [-6.24, -0.27, 41.81], [-5.23, 0.83, 39.59], [-5.8, 3.39, 39.59], [-4.62, 4.63, 37.36], [-6.23, -0.27, 37.38], [-5.26, 0.76, 35.11], [-5.84, 3.34, 35.15], [-4.34, 4.95, 33.46], [-6.09, -0.16, 32.75]], "largest_force_eV_per_A": 0.022}, "notes_on_the_results": {"warnings": ["r²SCAN inverts InGaSb₂'s bands, at least with spin–orbit coupling, so its shifts are those of its p and s levels at Γ, which were told apart once beforehand. Its edges are less sure for that.", "In r²SCAN's narrower gaps the two crystals' bands overlap, so charge that passes between them may make the offsets too small."]}, "run_times": ["structure search with the learned potential PET-MAD and D3 (220 atoms): 342 s on 16 vCPUs (AMD EPYC).", "r²SCAN+rVV10 potentials and edges of a bulk crystal in our DFT code, 2 runs (4 atoms): 4 to 8 s each on 16 vCPUs (AMD EPYC, Intel Xeon).", "HSE06 band edges of a bulk crystal in our DFT code, 2 runs (4 atoms): 6 to 13 s each on 16 vCPUs (AMD EPYC).", "r²SCAN+rVV10 relaxation of a slab in our DFT code, 5 runs (100 to 220 atoms): 138 to 1,171 s each on 16 vCPUs (AMD EPYC, Intel Xeon).", "r²SCAN+rVV10 single point of a slab in our DFT code, 5 runs (100 to 220 atoms): 85 to 600 s each on 16 vCPUs (Intel Xeon)."]}